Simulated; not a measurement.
{"formula": "VSe4At", "space_group": "C2/c", "property": "magnetic ground state among collinear orders", "method": {"name": "r²SCAN+rVV10", "program": "dft", "known_error": "On metals of V to Ni other than oxides and halides in our tests, it told rightly whether a magnet has a net moment or is an antiferromagnet in 82 of 96, made strong magnets' net moments 14% too large on average, and gave moments to 13 of 22 that have no magnetic order."}, "notes": ["The moments are spins alone, and a site's is that within a sphere whose radius is about 0.4 of its atom's shortest bond.", "A label such as Se1 counts that element's sites, in the structure's order.", "The values with spin–orbit coupling rest on a further run, with no atom moved and the spins started along c. All the others leave it out.", "The polarisation is averaged over about 0.1 eV.", "Moments that are too large can reverse the polarisation's sign, as they do in iron.", "Nearly all the compounds of At from which the hull is built are copies of like elements' compounds, so a missing competing phase is likelier than usual.", "Spin–orbit coupling, left out unless a result names it, is strong in At. In our r²SCAN tests it raised four astatides' formation energies by 0.2 eV per At atom, lowered KAtF₄'s by as much, and narrowed the astatides' gaps by up to 0.9 eV.", "In our tests, without rVV10, r²SCAN made most magnetic metals' net moments too large, a few by over half. A weak moment can be several times too large, and even a large one may not be real.", "Without a U, r²SCAN+rVV10 can turn an insulating sulfide or selenide with moments into a metal, as r²SCAN did GaV₄S₈ in our tests, though most such metals had no gap in HSE06 either."], "caution": "Some of these results are doubtful; see the notes after them.", "values": {"magnetic_order": "ferrimagnetic", "kind_of_order_is_decided_in_this_method": false, "net_moment_μB_per_formula_unit": 0.19, "magnetisation_T": 0.013, "site_moments_μB": {"V": [1.1, -0.61], "Se1": [0.05, -0.05, 0.0], "Se2": [0.04, -0.01, -0.07]}, "spin_polarisation_at_fermi_level_percent": 54, "with_spin_orbit": {"sizes_of_spin_moments_μB": {"V": {"from": 0.62, "to": 1.19}}, "net_spin_moment_μB_per_formula_unit": 0.25}, "without_it_on_the_same_k_points": {"sizes_of_spin_moments_μB": {"V": {"from": 0.61, "to": 1.11}}, "net_spin_moment_μB_per_formula_unit": 0.2}, "list_of_orders": [{"order": "spins opposed in all of the V–V pairs at 3.20 Å and none at 7.51 Å", "energy_meV_per_magnetic_atom": -32}, {"order": "spins opposed in all of the V–V pairs at 3.20 Å and all at 7.51 Å", "energy_meV_per_magnetic_atom": -32}, {"order": "the ground state's order (spins opposed in half of the V–V pairs at 3.20 Å and half at 7.51 Å)", "energy_meV_per_magnetic_atom": -28}, {"order": "spins opposed in half of the V–V pairs at 3.20 Å and all at 7.51 Å", "energy_meV_per_magnetic_atom": -27}, {"order": "parallel spins", "energy_meV_per_magnetic_atom": 0}]}, "structure": {"cell": {"a": 9.975, "b": 11.194, "c": 6.399, "beta": 108.66}, "sites": [["V", "4e", 0, 0.0007, 0.25], ["Se", "8f", 0.0547, 0.1711, 0.5291], ["Se", "8f", 0.1778, 0.1028, 0.0892], ["At", "4e", 0, 0.4781, 0.25]], "relaxed_in": "r²SCAN+rVV10", "starting_structure": "a guess, made by putting other elements into another crystal's structure, with its cell estimated from like compounds, by learned potentials and a fit to DFT's volumes"}, "ground_state": {"method": "r²SCAN+rVV10", "program": "dft", "energy_above_hull_meV_per_atom": 16}, "notes_on_the_results": {"notes": ["Another order lies about as low in the rougher runs, and the net moment is small, so the kind of order isn't decided.", "By their coarse meshes of k-points, the list's energies can be several meV off.", "Spins are opposed in half of the V–V pairs at 3.20 Å.", "This is the lowest state found from 15 collinear starts. The list's distances and energies, per V, are from rougher runs with fewer k-points, on the structure relaxed from parallel spins. With the two compared states relaxed and with the full k-points, this state lies 36 meV per V below parallel spins. The order that is lowest in the list has no final run to set against this one, so the pattern of the opposed spins is in doubt. The list leaves out further states, from −27 up.", "In its magnetic order, a distortion shifts atoms by up to 0.07 Å, which is averaged out in the structure that is given. Before that averaging, half of V has 8 Se at 2.52 to 2.60 Å and half has 8 Se at 2.53 to 2.62 Å.", "Spin–orbit coupling takes the ground state's density of states at the Fermi level from 0.18 to 0.12 per eV per atom."]}}